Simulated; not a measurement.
{"material": "I-42m Cu₂WS₄(001) on I-42d CuBSe₂(101)", "family": "junctions of semiconductors and insulators", "design": {"substrate": "CuBSe2", "film": "Cu2WS4", "fit": 1}, "method": "One abrupt interface between two stoichiometric slabs in vacuum, at 0 K, with the film strained to the substrate. Indices are on the axes of each space group's standard setting. Each crystal was relaxed beforehand in r²SCAN+rVV10 in VASP. The learned potential PET-MAD ranked its faces and endings, and with D3 chose the arrangement, and but for magnetic metals and some other magnets set the film's thinning and inner displacements and each slab's far face, which DFT holds as they are. r²SCAN+rVV10 in our DFT code (PAW, 480 eV, dipole correction) relaxed up to 6 Å on each side of the interface, and the same atoms of each slab alone, for up to three pairs of endings. The values are those of the pair with the highest work of separation less the cost of its two cuts, which is the potential's less what the bare slabs gain in DFT. Band edges are those of the unstrained bulk crystals in HSE06, plus any spin–orbit shift from r²SCAN in VASP, lined up by the atoms' potentials in each slab's middle, and followed to the interface along any field there.", "check_against_measurements": {"summary": "The valence offsets were compared with published measurements on 103 pairs, whatever face was measured, and the conduction offsets on 40, many of them derived from measured gaps. They were 0.91 and 0.93 eV off (root mean square). Half of the valence offsets were within 0.38 eV, but 19 missed by over 1 eV, and the worst by 3.9 eV. Sorted afterwards, those with a face that is said to be made neutral by a partly filled plane, or with a warning of a field, did no better than predicting no change, and those with a gap of over 6 eV were about 1.2 eV off. The work and the dipole are unchecked. About a fifth of the library was added after this comparison: most of its magnets, ordered alloys and semimetals, every crystal of over 24 atoms, and those with Pr, Nd or a noble gas.", "properties": {"valence offset": {"bar": "missed, with a mean error in a change of 0.92 eV, against a bar of 0.35 and 1.76 for predicting no change", "least_change_taken_as_resolved": "0.95 eV"}, "conduction offset": {"bar": "missed, with a mean error in a change of 0.70 eV, against a bar of 0.35 and 1.42 for predicting no change", "least_change_taken_as_resolved": "0.95 eV"}}}, "known_limit": "Our DFT code often warns that a k-mesh, which is shifted off Γ, lacks the crystal's symmetry. For 107 bulk crystals with that warning, the HSE06 gaps were within 0.1 eV of VASP's. Its effect on the slabs is untested.", "warnings": ["Nothing tests how far the two crystals would react in time, or whether this interface could be grown. Other faces, endings or oxygen contents can give very different values."], "substrate": {"formula": "CuBSe2", "space_group": "I-42d", "lattice_lengths_A": [5.273, 5.273, 9.643], "face": "(101)", "cells_in_the_ending": 1, "outer_planes_before_relaxing": "Cu, Se at 0.6 Å, Cu at 1.2 Å, Se at 1.9 Å", "on_the_relaxed_bare_face": "each element's outermost atom lies at a depth of 0.0 Å for Se, 0.3 Å for Cu and 1.9 Å for B", "hse06_gap_eV": 2.34, "r2scan_rvv10_gap_without_spin_orbit_coupling_eV": 1.66, "spin_orbit_coupling_included": true, "bare_ionisation_energy_eV": 5.24, "bare_electron_affinity_eV": 2.9}, "film": {"formula": "Cu2WS4", "space_group": "I-42m", "lattice_lengths_A": [5.397, 5.397, 10.104], "face": "(001)", "cells_in_the_ending": 1, "outer_planes_before_relaxing": "S₂, Cu₂W at 1.3 Å, S₂ at 2.6 Å", "on_the_relaxed_bare_face": "each element's outermost atom lies at a depth of 0.0 Å for S, 1.3 Å for W and 1.3 Å for Cu", "note": "The lattice lengths are the unstrained crystal's, and the bare levels the strained film's.", "hse06_gap_eV": 2.3, "r2scan_rvv10_gap_without_spin_orbit_coupling_eV": 1.61, "spin_orbit_coupling_included": true, "bare_ionisation_energy_eV": 6.33, "bare_electron_affinity_eV": 4.02}, "fit": "2 cells of Cu₂WS₄(001) on 2 of CuBSe₂(101), with [010] along [010], in 58.0 Å² and 120 atoms; the film is strained by +1.8% and −2.3% in the plane and +0.7% along its normal", "values": {"valence_offset_eV": -1.31, "conduction_offset_eV": -1.36, "work_of_separation_J_per_m2": 0.42, "shortest_distance_across_A": 2.29, "interface_dipole_eV": -0.23, "alignment": "staggered (type II), with the lower conduction edge in Cu₂WS₄ and the higher valence edge in CuBSe₂"}, "standard_errors": {}, "definitions": {"valence_offset_eV": "The film's valence edge less the substrate's.", "conduction_offset_eV": "The film's conduction edge less the substrate's.", "work_of_separation_J_per_m2": "The energy to part the interface into two relaxed slabs, with the film still strained.", "shortest_distance_across_A": "The shortest distance between an atom of the substrate and one of the film.", "interface_dipole_eV": "How far joining raises the film's levels against the substrate's, from where a common vacuum level puts them."}, "search": ["the learned potential PET-MAD, with D3's dispersion, relaxed 32 placings of 2 pairs of endings, and has a work of separation of 0.52 J/m² for this one", "CuBSe₂ ends, before relaxing and in one cell of its face, in Cu, Se at 0.6 Å, Cu at 1.2 Å, Se at 1.9 Å", "Cu₂WS₄ ends, before relaxing and in one cell of its face, in S₂, Cu₂W at 1.3 Å, S₂ at 2.6 Å"], "other_endings": ["in the same DFT with CuBSe₂ ending in Se, B at 0.4 Å, Se at 0.9 Å, B at 1.5 Å, which ranks 0.20 J/m² behind: valence offset −0.51 eV, conduction offset −0.55 eV, dipole +0.08 eV and work of separation 0.22 J/m², with a bare ionisation energy of 5.74 eV for CuBSe₂ and S–Se nearest across (its joined cell's furthest atom, of B, moved 0.74 Å)"], "bonding": "shortest distance across 2.29 Å (S–Cu, the film's atom first); contacts within 1.17 times their covalent radii and 0.7 Å of both atoms' shortest: S–Cu 5.2 per nm² at 2.29–2.36 Å, W–Cu 1.7 per nm² at 2.81 Å", "structure": {"cell_A": [[5.273, 0.0, 0.0], [0.0, 10.991, 0.0], [0.0, 0.0, 50.4]], "symbols": "Se B Se B Se Cu Se Cu Se B Se B Se Cu Se Cu Se B Se B Se Cu Se Cu Se B Se B Se Cu Se Cu Se B Se B Se Cu Se Cu Se B Se B Se Cu Se Cu Se B Se B Se Cu Se Cu Se B Se B Se Cu Se Cu S S Cu Cu W S S S S Cu Cu W S S S S Cu Cu W S S S S Cu Cu W S S S S Cu Cu W S S S S Cu Cu W S S S S Cu Cu W S S S S Cu Cu W S S", "substrate_atoms": 64, "positions_from_the_learned_potential_A": [[3.92, 0.52, 6.54], [2.93, 1.99, 7.42], [3.73, 3.81, 7.23], [5.27, 10.91, 7.95], [1.24, 1.63, 8.35], [5.22, 3.47, 9.08], [1.57, 5.07, 9.71], [2.64, 1.29, 10.24], [3.95, 3.1, 11.06], [2.63, 4.66, 11.43], [1.08, 0.86, 12.0], [5.27, 2.55, 12.58], [1.32, 4.12, 12.94], [2.64, 0.44, 13.74], [4.2, 2.13, 14.31], [2.64, 3.82, 14.89], [1.32, 0.13, 15.68], [5.27, 1.7, 16.05], [1.08, 3.39, 16.63], [5.27, 5.08, 17.21], [3.96, 1.16, 17.57], [2.64, 2.97, 18.36], [4.2, 4.64, 18.94], [5.21, 0.83, 19.59], [1.29, 2.67, 20.26], [5.26, 4.2, 20.7], [3.62, 0.44, 21.33], [2.47, 2.19, 21.89], [3.91, 3.7, 22.25], [0.18, 0.13, 22.69], [1.47, 1.8, 23.58], [5.05, 3.36, 24.44], [1.28, 6.02, 6.54], [0.29, 7.49, 7.42], [1.09, 9.31, 7.23], [2.63, 5.41, 7.95], [3.87, 7.13, 8.35], [2.58, 8.97, 9.08], [4.2, 10.56, 9.71], [0.0, 6.79, 10.24], [1.32, 8.59, 11.06], [5.27, 10.15, 11.43], [3.71, 6.36, 12.0], [2.64, 8.05, 12.58], [3.96, 9.62, 12.94], [5.27, 5.93, 13.74], [1.56, 7.62, 14.31], [5.27, 9.31, 14.89], [3.96, 5.62, 15.68], [2.64, 7.2, 16.05], [3.71, 8.89, 16.63], [2.64, 10.58, 17.21], [1.32, 6.65, 17.57], [5.27, 8.46, 18.36], [1.55, 10.17, 18.95], [2.66, 6.33, 19.49], [3.94, 8.17, 20.26], [2.64, 9.73, 20.68], [1.08, 5.9, 21.17], [5.26, 7.59, 21.74], [1.32, 9.14, 22.19], [2.88, 5.78, 22.64], [4.6, 7.08, 23.55], [2.6, 8.15, 23.88], [3.15, 5.15, 43.86], [0.62, 7.77, 43.86], [4.52, 6.47, 42.56], [1.89, 9.21, 42.55], [1.88, 6.46, 42.57], [0.62, 5.16, 41.27], [3.14, 7.77, 41.27], [0.51, 7.9, 38.72], [3.25, 5.03, 38.72], [1.88, 9.22, 37.43], [4.52, 6.46, 37.42], [4.52, 9.21, 37.43], [3.25, 7.91, 36.14], [0.51, 5.02, 36.13], [3.15, 5.16, 33.63], [0.62, 7.77, 33.63], [4.52, 6.47, 32.34], [1.88, 9.21, 32.34], [1.88, 6.47, 32.34], [0.62, 5.16, 31.05], [3.15, 7.77, 31.04], [0.33, 7.94, 28.57], [3.4, 4.92, 28.49], [1.7, 9.3, 27.35], [4.54, 6.43, 27.2], [4.33, 9.2, 27.25], [2.93, 7.83, 26.12], [0.7, 5.02, 25.84], [3.15, 10.65, 43.86], [0.62, 2.28, 43.86], [4.52, 0.97, 42.56], [1.89, 3.72, 42.55], [1.88, 0.97, 42.57], [0.62, 10.65, 41.27], [3.14, 2.27, 41.27], [0.51, 2.41, 38.72], [3.25, 10.52, 38.72], [1.88, 3.72, 37.43], [4.52, 0.97, 37.42], [4.52, 3.72, 37.43], [3.25, 2.41, 36.14], [0.51, 10.52, 36.13], [3.15, 10.65, 33.63], [0.62, 2.28, 33.63], [4.52, 0.97, 32.34], [1.88, 3.72, 32.34], [1.88, 0.97, 32.34], [0.62, 10.65, 31.05], [3.15, 2.28, 31.04], [0.69, 2.34, 28.42], [3.16, 10.62, 28.5], [2.06, 3.67, 27.14], [4.59, 0.94, 27.21], [4.71, 3.68, 27.18], [3.46, 2.38, 25.83], [0.34, 10.38, 25.85]], "relaxed_positions_A": [[3.92, 0.52, 6.54], [2.93, 1.99, 7.42], [3.73, 3.81, 7.23], [5.27, 10.91, 7.95], [1.24, 1.63, 8.35], [5.22, 3.47, 9.08], [1.57, 5.07, 9.71], [2.64, 1.29, 10.24], [3.95, 3.1, 11.06], [2.63, 4.66, 11.43], [1.08, 0.86, 12.0], [5.27, 2.55, 12.58], [1.32, 4.12, 12.94], [2.64, 0.44, 13.74], [4.2, 2.13, 14.31], [2.64, 3.82, 14.89], [1.32, 0.13, 15.68], [5.27, 1.7, 16.05], [1.08, 3.39, 16.63], [5.27, 5.08, 17.21], [3.96, 1.16, 17.57], [2.64, 2.97, 18.36], [4.19, 4.64, 18.95], [5.2, 0.83, 19.59], [1.29, 2.65, 20.27], [5.27, 4.19, 20.69], [3.63, 0.43, 21.33], [2.47, 2.14, 21.89], [3.92, 3.67, 22.24], [0.14, 0.09, 22.76], [1.52, 1.75, 23.62], [5.1, 3.34, 24.39], [1.28, 6.02, 6.54], [0.29, 7.49, 7.42], [1.09, 9.31, 7.23], [2.63, 5.41, 7.95], [3.87, 7.13, 8.35], [2.58, 8.97, 9.08], [4.2, 10.56, 9.71], [0.0, 6.79, 10.24], [1.32, 8.59, 11.06], [5.27, 10.15, 11.43], [3.71, 6.36, 12.0], [2.64, 8.05, 12.58], [3.96, 9.62, 12.94], [5.27, 5.93, 13.74], [1.56, 7.62, 14.31], [5.27, 9.31, 14.89], [3.96, 5.62, 15.68], [2.64, 7.2, 16.05], [3.71, 8.89, 16.63], [2.64, 10.58, 17.21], [1.32, 6.65, 17.57], [5.27, 8.46, 18.36], [1.55, 10.16, 18.95], [2.65, 6.32, 19.5], [3.94, 8.16, 20.26], [2.64, 9.72, 20.68], [1.08, 5.89, 21.2], [5.25, 7.59, 21.74], [1.31, 9.14, 22.18], [2.87, 5.75, 22.65], [4.59, 7.07, 23.56], [2.6, 8.14, 23.83], [3.13, 5.16, 43.81], [0.6, 7.78, 43.81], [4.5, 6.48, 42.51], [1.87, 9.22, 42.5], [1.87, 6.47, 42.52], [0.6, 5.17, 41.22], [3.13, 7.78, 41.22], [0.49, 7.91, 38.67], [3.24, 5.03, 38.67], [1.87, 9.23, 37.37], [4.51, 6.47, 37.37], [4.5, 9.22, 37.37], [3.24, 7.91, 36.08], [0.49, 5.03, 36.08], [3.13, 5.17, 33.58], [0.6, 7.78, 33.58], [4.5, 6.48, 32.29], [1.87, 9.22, 32.29], [1.87, 6.47, 32.29], [0.6, 5.17, 31.0], [3.13, 7.78, 30.99], [0.34, 7.93, 28.56], [3.4, 4.95, 28.44], [1.69, 9.31, 27.34], [4.53, 6.45, 27.15], [4.32, 9.21, 27.27], [2.96, 7.89, 26.08], [0.7, 5.02, 25.8], [3.13, 10.66, 43.81], [0.6, 2.29, 43.81], [4.5, 0.98, 42.51], [1.87, 3.72, 42.5], [1.87, 0.98, 42.52], [0.6, 10.66, 41.22], [3.13, 2.28, 41.22], [0.49, 2.42, 38.67], [3.24, 10.53, 38.67], [1.87, 3.73, 37.37], [4.51, 0.98, 37.37], [4.5, 3.73, 37.37], [3.24, 2.42, 36.08], [0.49, 10.53, 36.08], [3.13, 10.66, 33.58], [0.6, 2.29, 33.58], [4.5, 0.98, 32.29], [1.87, 3.73, 32.29], [1.87, 0.98, 32.29], [0.6, 10.66, 31.0], [3.13, 2.29, 30.99], [0.71, 2.35, 28.39], [3.14, 10.66, 28.5], [2.08, 3.67, 27.08], [4.59, 0.94, 27.18], [4.73, 3.69, 27.15], [3.5, 2.4, 25.78], [0.31, 10.37, 25.82]], "largest_force_eV_per_A": 0.015}, "run_times": ["structure search with the learned potential PET-MAD and D3 (120 atoms): 242 s on 16 vCPUs (Intel Xeon).", "r²SCAN+rVV10 potentials and edges of a bulk crystal in our DFT code, 2 runs (7 to 8 atoms): 9 s each on 16 vCPUs (AMD EPYC).", "HSE06 band edges of a bulk crystal in our DFT code, 2 runs (7 to 8 atoms): 12 to 15 s each on 16 vCPUs (AMD EPYC).", "r²SCAN+rVV10 relaxation of a slab in our DFT code, 5 runs (56 to 120 atoms): 39 to 563 s each on 16 vCPUs (Intel Xeon).", "r²SCAN+rVV10 single point of a slab in our DFT code, 5 runs (56 to 120 atoms): 28 to 124 s each on 16 vCPUs (Intel Xeon)."]}